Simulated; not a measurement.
{"series": "Core-level shifts of the host's atoms around a guest on a site of N next to an interstitial F in wurtzite GaN", "what_changes": "the guest and the charge, and with them at times the shape or the kind of site", "about": "These values are gathered from the members' own records, and the series may have further members that aren't given here. A pair of members is compared in the methods that have both. The methods disagree on it if two put it in opposite orders, each by more than any stated margin, and it's otherwise too close to tell if one is within that margin. Signs are counted likewise. A percentage is null where the mean size is within the margin. Agreement between methods doesn't show that they're right.", "quantities": [{"quantity": "the Ga 2p shift of the defect's own Ga, or else of the one whose bonds it changes most, or if our count of bonds finds none, of the one within 5.5 Å that has the largest initial-state shift, against its own site in the perfect crystal (or, if it's on none, the mean of the sites), in eV", "methods_and_checks": ["Each is a ΔSCF shift in VASP, with a whole core hole, on r²SCAN's structure in a cell of 156 sites, and is positive for a higher binding energy. A small v is a vacancy. This method missed its lab check: r²SCAN's shifts of hosts' atoms were a mean 56% off those measured for the same bonds at surfaces, at interfaces and in films, mostly too large at charged defects and too small at neutral ones, and its shifts of guests were 89% off. That of Si–H in silicon had the wrong sign, and no metal's line was checked."], "members": [{"member": "As_N–F_i(-1)", "note": "The Ga is on or near a site of its own, 1.9 Å from the nearest part of the defect, and has 1 F at 1.87 Å, 3 N at 2.00 to 2.02 Å and 1 As at 2.24 Å.", "r²SCAN": -0.73, "HSE06": -0.75, "PBEsol": -0.73}, {"member": "F_N–F_i(+1)", "note": "The Ga is on or near a site of its own, 1.9 Å from the nearest part of the defect, and has 3 N at 1.90 to 1.91 Å and 1 F at 1.93 Å.", "r²SCAN": 1.01, "HSE06": 1.05, "PBEsol": 0.96}, {"member": "O_N–F_i(0)", "note": "The Ga is on or near a site of its own, 1.9 Å from the nearest part of the defect, and has 1 F at 1.89 Å and 3 N at 1.91 to 1.93 Å.", "r²SCAN": 0.55, "HSE06": 0.58, "PBEsol": 0.48}, {"member": "P_N–F_i(+1)", "note": "The Ga is on or near a site of its own, 1.9 Å from the nearest part of the defect, and has 4 N at 1.89 to 2.42 Å and 1 F at 1.94 Å.", "r²SCAN": 1.0, "HSE06": 1.01, "PBEsol": 0.93}, {"member": "P_N–F_i(+3)", "note": "The Ga is on or near a site of its own, 2.2 Å from the nearest part of the defect, and has 2 N at 1.83 to 1.85 Å and 1 P at 2.15 Å.", "r²SCAN": 1.7, "HSE06": 1.77, "PBEsol": 1.62}, {"member": "P_N–F_i(-1)", "note": "The Ga is on or near a site of its own, 2.2 Å from the nearest part of the defect, and has 3 N at 1.94 Å and 1 P at 2.15 Å.", "r²SCAN": -0.56, "HSE06": -0.58, "PBEsol": -0.54}, {"member": "S_N–F_i(0)", "note": "The Ga is on or near a site of its own, 2.3 Å from the nearest part of the defect, and has 3 N at 1.92 to 1.93 Å and 1 S at 2.28 Å. Another Ga's initial-state shift in r²SCAN is the other way, -0.23 eV against this one's +0.45.", "r²SCAN": 0.33, "HSE06": 0.34, "PBEsol": 0.31}], "agreement": {"margin": 0.1, "all methods": {"on_each_member's_sign": {"agree": 7, "disagree": 0}, "on_each_pair's_order": {"agree": 20, "disagree": 0, "too_close_to_tell": 1}}, "HSE06 against r²SCAN": {"on_each_member's_sign": {"agree": 7, "disagree": 0}, "on_each_pair's_order": {"agree": 20, "disagree": 0, "too_close_to_tell": 1}, "mean_difference": 0.0171, "mean_absolute_difference_as_percent_of_the_mean_size": 3.4, "mean_absolute_difference_in_changes_between_members_as_percent_of_their_mean_size": 3.7}, "PBEsol against r²SCAN": {"on_each_member's_sign": {"agree": 7, "disagree": 0}, "on_each_pair's_order": {"agree": 20, "disagree": 0, "too_close_to_tell": 1}, "mean_difference": -0.0386, "mean_absolute_difference_as_percent_of_the_mean_size": 5.3, "mean_absolute_difference_in_changes_between_members_as_percent_of_their_mean_size": 4.4}}}]}